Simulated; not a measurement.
{"material": "amorphous Si₅₈La₂₄Al₁₈ oxide", "family": "silicate, aluminate and oxynitride glasses", "design": {"Al": 18, "Mg": 0, "Sr": 0, "La": 24, "Y": 0, "Sc": 0, "Ta": 0, "Ti": 0, "nitrogen": 0}, "nominal_atomic_percent": {"Si": 20.79, "La": 8.6, "Al": 6.45, "O": 64.16}, "method": "One small cell of this glass, which a learned potential quenched from the melt. r²SCAN in the DFT code relaxed the atoms without spin, in a cell whose volume the potential had set, and HSE06 was run on the result. A gap lies between a cell's highest filled and lowest empty levels at Γ, so tail and defect states count. The formation energy is from the elements' crystals and O₂ and N₂ molecules, with no correction. The quench is many orders of magnitude faster than any real melt's, and the glass has no hydrogen or pores, so a deposited film may be denser or lighter. This composition may crystallise or unmix when it is really melted.", "check_against_measurements": "None of these values has been checked against measurements.", "atoms_in_the_cell": {"Al": 5, "La": 7, "O": 52, "Si": 17}, "shows_crystalline_order": false, "formation_energy_ev_per_atom": -3.144, "r2scan_gap_ev": 4.479, "hse06_gap_ev": 5.748, "relaxation": {"converged": true, "steps": 10, "energy_change_ev": -0.151, "largest_force_left_ev_per_angstrom": 0.031}, "structure_from_the_learned_potential": {"cubic_cell_side_angstrom": 10.591, "positions_angstrom": {"Al": [[7.621, 4.054, 3.465], [2.923, 6.159, 2.565], [0.113, 8.064, 3.731], [5.733, 5.262, 1.226], [3.106, 4.407, 10.451]], "La": [[0.688, 3.485, 2.164], [6.452, 4.962, 8.295], [4.292, 8.241, 7.752], [0.166, 5.73, 8.801], [9.937, 10.101, 0.527], [4.526, 3.401, 4.485], [2.413, 1.529, 8.358]], "O": [[7.307, 5.092, 0.34], [1.523, 6.879, 3.488], [4.002, 8.823, 3.114], [4.272, 10.458, 9.053], [6.733, 7.46, 8.074], [3.466, 9.012, 5.795], [0.627, 8.584, 7.422], [3.392, 2.625, 2.556], [4.53, 6.695, 1.795], [3.169, 5.32, 4.131], [4.349, 5.749, 7.399], [3.322, 3.291, 6.75], [8.954, 1.161, 8.858], [7.961, 7.249, 5.679], [7.252, 2.529, 4.238], [10.57, 0.513, 6.872], [4.974, 0.212, 4.567], [8.842, 3.949, 2.222], [6.802, 1.008, 6.233], [1.85, 5.548, 6.408], [0.808, 9.212, 2.412], [0.854, 4.241, 4.192], [6.513, 8.061, 2.63], [2.402, 4.661, 8.832], [9.094, 5.537, 7.255], [6.787, 0.277, 9.911], [0.389, 1.177, 2.341], [2.294, 5.177, 1.227], [10.527, 8.025, 9.895], [6.223, 9.122, 6.265], [0.436, 2.698, 8.14], [2.594, 0.333, 1.427], [6.74, 2.754, 8.731], [9.091, 7.92, 3.059], [8.38, 4.936, 4.695], [6.291, 3.685, 6.263], [8.835, 2.553, 6.551], [2.754, 2.629, 0.028], [8.107, 2.439, 0.326], [6.044, 4.52, 2.786], [2.387, 0.12, 4.03], [10.514, 9.247, 5.005], [8.723, 9.246, 7.131], [4.889, 1.198, 0.744], [9.906, 4.437, 10.535], [10.49, 6.503, 5.114], [1.211, 10.291, 9.385], [8.125, 9.901, 1.642], [4.787, 4.762, 10.441], [2.426, 7.778, 9.039], [7.518, 9.924, 4.188], [5.119, 9.111, 0.618]], "Si": [[1.442, 5.638, 4.758], [9.821, 1.791, 7.596], [1.526, 0.052, 2.651], [5.248, 10.527, 10.352], [8.5, 4.009, 0.631], [10.236, 9.532, 6.528], [7.548, 1.681, 9.568], [3.672, 9.776, 4.418], [7.349, 2.514, 5.872], [7.486, 8.222, 6.869], [5.056, 8.268, 2.01], [9.016, 5.994, 5.677], [3.037, 4.801, 7.29], [7.872, 8.942, 2.905], [1.121, 8.713, 8.99], [6.419, 10.4, 5.246], [3.445, 1.712, 1.245]]}}, "structure_relaxed_by_dft": {"cubic_cell_side_angstrom": 10.591, "positions_angstrom": {"Al": [[7.649, 4.082, 3.45], [2.948, 6.183, 2.599], [0.11, 8.076, 3.705], [5.749, 5.249, 1.204], [3.098, 4.414, 10.484]], "La": [[0.676, 3.5, 2.23], [6.479, 4.939, 8.249], [4.285, 8.233, 7.763], [0.194, 5.853, 8.786], [9.839, 10.186, 0.435], [4.519, 3.419, 4.477], [2.396, 1.601, 8.381]], "O": [[7.304, 5.123, 0.291], [1.524, 6.885, 3.522], [3.95, 8.73, 3.129], [4.36, 10.396, 9.075], [6.701, 7.461, 8.087], [3.401, 9.007, 5.803], [0.646, 8.627, 7.421], [3.367, 2.594, 2.576], [4.54, 6.697, 1.752], [3.214, 5.358, 4.16], [4.369, 5.744, 7.449], [3.334, 3.324, 6.741], [8.915, 1.188, 8.827], [7.935, 7.185, 5.707], [7.255, 2.544, 4.19], [10.486, 0.509, 6.818], [4.972, 0.122, 4.517], [8.861, 4.032, 2.187], [6.788, 1.007, 6.162], [1.896, 5.603, 6.446], [0.752, 9.211, 2.368], [0.917, 4.241, 4.249], [6.505, 8.009, 2.702], [2.399, 4.646, 8.852], [9.089, 5.53, 7.299], [6.846, 0.295, 9.992], [0.418, 1.181, 2.265], [2.301, 5.172, 1.28], [10.503, 8.149, 9.878], [6.211, 9.102, 6.253], [0.416, 2.671, 8.1], [2.634, 0.285, 1.406], [6.638, 2.721, 8.748], [9.081, 7.808, 3.121], [8.433, 4.878, 4.735], [6.276, 3.669, 6.228], [8.79, 2.587, 6.552], [2.727, 2.628, 0.058], [8.146, 2.511, 0.28], [6.067, 4.548, 2.774], [2.369, 0.071, 3.985], [10.504, 9.229, 4.992], [8.72, 9.185, 7.133], [4.897, 1.245, 0.725], [9.912, 4.519, 10.48], [10.511, 6.475, 5.192], [1.276, 10.353, 9.344], [8.145, 9.787, 1.661], [4.782, 4.734, 10.448], [2.384, 7.767, 9.051], [7.552, 9.881, 4.19], [5.173, 9.157, 0.704]], "Si": [[1.452, 5.663, 4.804], [9.784, 1.786, 7.552], [1.515, 0.027, 2.589], [5.288, 10.541, 10.387], [8.528, 4.085, 0.595], [10.215, 9.512, 6.512], [7.529, 1.719, 9.565], [3.639, 9.732, 4.414], [7.338, 2.51, 5.817], [7.46, 8.196, 6.87], [5.069, 8.253, 2.046], [9.027, 5.964, 5.712], [3.054, 4.813, 7.32], [7.893, 8.86, 2.939], [1.133, 8.777, 8.987], [6.417, 10.356, 5.216], [3.438, 1.692, 1.254]]}}, "run_times": ["a learned potential's quench at 7 K/ps in LAMMPS, 4 melts to a run, 4 runs (399 atoms): 4,642 to 4,747 s each on 4 vCPUs (Intel Xeon).", "a learned potential's quench of 6 small cells in LAMMPS (81 atoms): 253 s on 4 vCPUs (Intel Xeon).", "r²SCAN relaxation, 6 runs (78 to 81 atoms): 21 to 80 s each on 16 vCPUs (AMD EPYC, Intel Xeon).", "r²SCAN single point, 6 runs (78 to 81 atoms): 6 to 12 s each on 16 vCPUs (AMD EPYC, Intel Xeon).", "HSE06 single point, 6 runs (78 to 81 atoms): 12 to 26 s each on 16 vCPUs (AMD EPYC, Intel Xeon)."]}